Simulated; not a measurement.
{"series": "Adsorption of compounds of Ru on Si₀.₅Ge₀.₅(100), with OH on each dimer's Si and H on its Ge, on alternate sides of the row", "what_changes": "the ligands", "about": "These values are gathered from the members' own records, and the series may have further members that aren't given here. A pair of members is compared in the methods that have both. The methods disagree on it if two put it in opposite orders, each by more than any stated margin, and it's otherwise too close to tell if one is within that margin. Signs are counted likewise. A percentage is null where the mean size is within the margin. Agreement between methods doesn't show that they're right.", "quantities": [{"quantity": "adsorption energy, in eV", "methods_and_checks": ["Plane-wave PAW DFT, with one adsorbate in a periodic slab's cell. A learned potential proposed the poses, r²SCAN+rVV10 relaxed the best, and the other functionals took its lowest structure, which they relaxed again on metals and left as it was elsewhere, so another form may be lower in them. Each value is for the lowest structure found in which the adsorbate stays whole, counted from the clean slab and the free adsorbate, and is negative for binding. A member that reacted in every start, or in effect in its lowest structure, is missing. Reactions weren't searched for and no barrier was calculated, so a member with no remark on a lower product may be only metastable too. Members can also differ in their cell, as each one's coverage shows, and unlike surfaces in their slab's thickness and in how fully they're ended."], "members": [{"member": "RuO4", "note": "0.8 per nm²; O bonded to the surface's Si at 1.68 Å, with 1 Ge–Si bond of the slab opened; the search also met a lower product of a reaction, at -6.95 eV in r²SCAN+rVV10; its class is unchecked against measurements", "r²SCAN+rVV10": -2.47, "rev-vdW-DF2": -2.13, "RPBE-D3": -1.75, "HSE06-D3": -3.06, "ωB97M-V": -3.66}, {"member": "RuCp2", "note": "0.8 per nm²; no bond to the surface; its class is unchecked against measurements", "r²SCAN+rVV10": -0.85, "rev-vdW-DF2": -0.72, "RPBE-D3": -0.77, "HSE06-D3": -0.88, "ωB97M-V": -0.89}, {"member": "Ru(EtCp)2", "note": "0.8 per nm²; no bond to the surface; its class is unchecked against measurements", "r²SCAN+rVV10": -0.97, "rev-vdW-DF2": -0.87, "RPBE-D3": -0.9, "HSE06-D3": -1.03, "ωB97M-V": -1.02}], "agreement": {"margin": 0.05, "all methods": {"on_each_member's_sign": {"agree": 3, "disagree": 0}, "on_each_pair's_order": {"agree": 3, "disagree": 0}}, "rev-vdW-DF2 against r²SCAN+rVV10": {"on_each_member's_sign": {"agree": 3, "disagree": 0}, "on_each_pair's_order": {"agree": 3, "disagree": 0}, "mean_difference": 0.19, "mean_absolute_difference_as_percent_of_the_mean_size": 13.3, "mean_absolute_difference_in_changes_between_members_as_percent_of_their_mean_size": 14.8}, "RPBE-D3 against r²SCAN+rVV10": {"on_each_member's_sign": {"agree": 3, "disagree": 0}, "on_each_pair's_order": {"agree": 3, "disagree": 0}, "mean_difference": 0.29, "mean_absolute_difference_as_percent_of_the_mean_size": 20.3, "mean_absolute_difference_in_changes_between_members_as_percent_of_their_mean_size": 40.1}, "HSE06-D3 against r²SCAN+rVV10": {"on_each_member's_sign": {"agree": 3, "disagree": 0}, "on_each_pair's_order": {"agree": 3, "disagree": 0}, "mean_difference": -0.227, "mean_absolute_difference_as_percent_of_the_mean_size": 15.9, "mean_absolute_difference_in_changes_between_members_as_percent_of_their_mean_size": 34.6}, "ωB97M-V against r²SCAN+rVV10": {"on_each_member's_sign": {"agree": 3, "disagree": 0}, "on_each_pair's_order": {"agree": 3, "disagree": 0}, "mean_difference": -0.427, "mean_absolute_difference_as_percent_of_the_mean_size": 29.8, "mean_absolute_difference_in_changes_between_members_as_percent_of_their_mean_size": 71.0}}}]}